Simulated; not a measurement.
{"film": "amorphous In–Ga–Zn oxide (In:Ga:Zn = 10:1:1)", "defect": "one added F", "series": "Added F atoms in amorphous In–Ga–Zn oxide (In:Ga:Zn = 10:1:1), from site to site", "method": "Plane-wave PAW DFT in our DFT code, at the one k-point (¼, ¼, ¼) and at the film's own fixed lattice. r²SCAN found the structures, with the middle of a smooth cutoff at 330 eV in the searches and then at 540 eV. HSE06, DD-PBE0 and HISS are single points at those structures, at 510 eV. DD-PBE0 has 1/ε∞ = 0.25 of exact exchange, by the film's calculated ε∞, and HISS is a double range-separated hybrid. An even number of electrons was relaxed without spin, and then tested for a lower magnetic state in r²SCAN, but not in the hybrids. \"HSE06, relaxed\" is no single point, but has each structure converged again in HSE06. At each charge DFT relaxed starting structures about the site. Where a first round of those gave a form of the wanted sort, with an even number of electrons, a learned potential proposed more. The lowest form of that sort was taken, which needn't be the lowest in the cell. Where hops were searched, it then settled, step by step, into any lower minimum that it reaches with its charge kept, either over less than 0.2 eV or, if that minimum is no hop away, by a way no higher than its lowest hop. The film wasn't annealed about it. Only the ion F⁻ was searched, between the film's atoms or in the place of an O that it pushes out. The first starts lay within about 3.5 Å of the chosen O, and were followed wherever they relaxed to. A hop moves the defect by over 1.5 Å, or changes which anions are bonded to each other. It keeps its charge all the way, and in r²SCAN has a barrier back of at least 0.15 eV. Ways on which the charge leaves for a band weren't aimed at, and don't count. A move of under 2.5 Å counts only if the ion both loses a metal and gains one. Changing places with an O was hardly searched. A hop may only cross the void that it's in, and leaving that can take several times as much, so the lowest doesn't show how mobile it is. A hop's barrier is r²SCAN's highest saddle over the start, with no zero-point energy or correction for images. Where it has several, those within 0.1 eV of that one were tested too, and some lower ones, as where its prefactor is large. Its rate adds the waiting time over any of them that lengthens the wait by a quarter or more in some method. An untested one may still be the slowest. A rate is along that one way, and counts no time in any minimum but the start. A hop's end may fall further. A single hop may be undone, so these aren't the activation energies of diffusion. Climbing-image nudged elastic bands (NEBs) ran towards the likeliest neighbouring minima. A saddle was sought at each hump, and any that converged was relaxed down both sides, until saddles, or NEBs with no hump, joined the two ends, or a few rounds had run. The lowest hops found are given, with each sort of end in turn. Rates are from harmonic transition-state theory with quantum modes and no thermal expansion, times Skodje and Truhlar's tunnelling factor for a parabolic barrier. A prefactor is one saddle's rate divided by exp(−barrier/kT), so it includes the zero-point energy, which the barrier leaves out. Every method's rate has r²SCAN's prefactor, in which any other mode within 15 cm⁻¹ of zero counts as 15. The modes are the whole cell's, at the lower cutoff. Structures and charges are r²SCAN's. A way that was still unjoined after a few rounds of NEBs was dropped, unless those put it under every joined hop, in which case more were run. In, Ga and Zn count as bonded to O, F or N within 2.65, 2.35 and 2.5 Å, and to Cl within 0.35 more. Two anions are bonded within 2.1 Å, or 2.3 with Cl. A metal's count of O leaves out an added O₂. Its bond to O is broken or made if it passes that length by 0.15 Å on both sides.", "film's_making": "The film is modelled by 7 cubic, periodic and stoichiometric cells of 177 atoms, with no surface and no hydrogen of their own. A learned potential cooled each from a melt, at 30 K/ps from 1,900 to 700 K, at no pressure. Most compositions were cooled more slowly, but those like this one then tend to crystallise. 1 more of this film's cells was dropped for beginning to crystallise. r²SCAN relaxed the cells to zero pressure, though a cube keeps a shear stress of about 1 GPa, and aged them: it put a vacancy (neutral, and +2) or a proton at each O, or a hydride beside each metal atom, relaxed, undid that and relaxed again, and kept any form that was over 0.04 eV lower with no O–O or metal–metal bond. A wider search can still find lower ones. A sputtered or ALD film isn't made so, and its structure may differ.", "known_errors": "At 14 sites of seven such defects in two compositions, r²SCAN's search was repeated with about twice the starts and paths. Two, of F and Cl in an O's place, found lower starts and hadn't ended. Of the others' 14 lowest barriers, eight stayed within 0.05 eV, and six fell, by 3 to 23%, so a lower hop is often missed. Converged again in cells four times as large, in r²SCAN at the lower cutoff, 13 barriers moved by 0.06 eV (root mean square; 4% of their mean), and one of them by about 20%. Another, which moves 26 atoms, didn't converge there. At the same structures, 94 r²SCAN barriers, none of them O₂'s, differed in VASP by 0.05 eV (root mean square; 4% of their mean), and the oxide ion's by 9%. Against the RPA at the same structures, 131 barriers of F, Cl, N₂ and the oxide ion differed by 8% in r²SCAN, 4% in HSE06, 5% in DD-PBE0 and 14% in HISS (root mean squares, over their mean of 1.3 eV). These defects' prefactors weren't tested, and nor was the harmonic approximation.", "lab_check": "We know of no measured barrier or rate that is surely this defect's, so these values are unchecked.", "cell": {"atoms": "In60 Ga6 Zn6 O105", "side_Å": 13.35, "film's_density_g/cm³": 6.57}, "site": "cell 5, site 167, an O that was chosen at random, apart from its cell's others", "charges": [{"charge": "−1", "start": {"it_is": "a fluoride ion", "its_anions": [{"atom": "F", "its_metals_(and_how_many_O_each_has)": "In at 2.24 Å (5 O), Zn at 2.42 Å (4 O), In at 2.50 Å (5 O), In at 2.64 Å (5 O)", "Bader_charge_e": -0.82}]}, "search": "21 relaxations at neighbouring places, 31 NEBs and 18 saddles, some of which may be the same", "hops": [{"hop": "F moves to another place", "its_move_Å": 3.8, "its_metals": {"kept": "none", "lost": "In3Zn", "gained": "In3"}, "saddles_on_the_way": 1, "film's_change": {"furthest_move": "F by 3.80 Å", "move_over_0.5_Å": "1 F, 5 O and 1 Zn", "bonds_broken": "3 In–O", "bonds_made": "3 In–O and 1 Zn–O"}, "saddle": {"its_unstable_mode_moves_most": "F", "its_anions": [{"atom": "F", "its_metals_(and_how_many_O_each_has)": "In at 2.31 Å (5 O), In at 2.36 Å (5 O), In at 2.54 Å (6 O)", "Bader_charge_e": -0.82}], "atoms_within_3.5_Å_of_the_moving_F_xyz": "F 0.00 0.00 0.00; In -1.85 -1.33 0.35; In 0.23 1.00 2.12; O -1.98 -0.38 -1.51; In 2.26 0.63 -0.98; O 2.02 1.24 1.11; O -1.15 -0.60 2.27; In -2.00 1.62 -0.74; O -0.74 2.55 0.90; O 0.81 0.34 -2.87; O 2.46 -1.53 -0.82; Zn -0.61 -0.91 -2.91; O 1.69 -1.95 2.07; O -0.69 2.81 -1.87", "imaginary_wavenumber_cm⁻¹": 42}, "end": {"it_is": "a fluoride ion", "its_anions": [{"atom": "F", "its_metals_(and_how_many_O_each_has)": "In at 2.11 Å (5 O), In at 2.36 Å (5 O), In at 2.63 Å (5 O)", "Bader_charge_e": -0.8}]}, "end_over_the_start_eV": {"r²SCAN": 1.01, "HSE06": 1.11, "DD-PBE0": 1.11, "HISS": 1.24, "HSE06, relaxed": 1.09}, "barrier_eV": {"r²SCAN": 1.17, "HSE06": 1.33, "DD-PBE0": 1.33, "HISS": 1.55, "HSE06, relaxed": 1.35}, "barrier's_range_across_methods": {"eV": 0.38, "percent_of_their_mean": 28}, "zero-point_change_eV": -0.04, "rates": {"100 °C": {"prefactor_THz": 2.8, "log10_of_the_rate_per_second": {"r²SCAN": -3.4, "HSE06": -5.6, "DD-PBE0": -5.5, "HISS": -8.5, "HSE06, relaxed": -5.8}, "range_in_decades": 5.1}, "250 °C": {"prefactor_THz": 2.4, "log10_of_the_rate_per_second": {"r²SCAN": 1.1, "HSE06": -0.5, "DD-PBE0": -0.4, "HISS": -2.5, "HSE06, relaxed": -0.6}, "range_in_decades": 3.6}, "400 °C": {"prefactor_THz": 2.3, "log10_of_the_rate_per_second": {"r²SCAN": 3.6, "HSE06": 2.4, "DD-PBE0": 2.4, "HISS": 0.8, "HSE06, relaxed": 2.3}, "range_in_decades": 2.8}}}, {"hop": "F moves to another place", "its_move_Å": 4.44, "its_metals": {"kept": "none", "lost": "In3Zn", "gained": "In3Zn"}, "saddles_on_the_way": 1, "film's_change": {"furthest_move": "F by 4.44 Å", "move_over_0.5_Å": "1 F, 4 O, 1 In and 1 Zn", "bonds_broken": "2 In–O and 1 Zn–O", "bonds_made": "4 In–O and 1 Zn–O"}, "saddle": {"its_unstable_mode_moves_most": "O", "its_anions": [{"atom": "F", "its_metals_(and_how_many_O_each_has)": "In at 2.09 Å (6 O), In at 2.26 Å (5 O)", "Bader_charge_e": -0.8}], "moving_O's_metals": "In at 2.02 Å (5 O), In at 2.08 Å (6 O), In at 2.11 Å (5 O)", "atoms_within_3.5_Å_of_the_moving_O_xyz": "O 0.00 0.00 0.00; In 1.14 -0.94 -1.38; In -0.42 1.99 -0.43; In -0.85 -0.42 1.88; F 0.82 -1.83 1.34; O -2.02 1.25 0.85; O 1.23 1.81 -1.71; O 1.21 2.55 1.07; O -1.81 1.39 -2.10; O -2.37 -1.62 -1.29; In -3.10 0.26 -0.85; Zn 2.53 1.14 1.85; O 3.23 -0.53 -0.76; O -1.98 -2.14 1.73; O -0.26 -1.14 -3.22; O 1.18 -3.07 -0.95", "imaginary_wavenumber_cm⁻¹": 51}, "end": {"it_is": "a fluoride ion", "its_anions": [{"atom": "F", "its_metals_(and_how_many_O_each_has)": "In at 2.20 Å (5 O), Zn at 2.27 Å (4 O), In at 2.45 Å (6 O), In at 2.59 Å (6 O)", "Bader_charge_e": -0.81}]}, "end_over_the_start_eV": {"r²SCAN": 1.22, "HSE06": 1.35, "DD-PBE0": 1.36, "HISS": 1.58, "HSE06, relaxed": 1.34}, "barrier_eV": {"r²SCAN": 1.66, "HSE06": 1.65, "DD-PBE0": 1.65, "HISS": 1.7, "HSE06, relaxed": 1.62}, "barrier's_range_across_methods": {"eV": 0.08, "percent_of_their_mean": 5}, "zero-point_change_eV": 0.01, "rates": {"100 °C": {"prefactor_THz": 3.6, "log10_of_the_rate_per_second": {"r²SCAN": -9.9, "HSE06": -9.7, "DD-PBE0": -9.8, "HISS": -10.4, "HSE06, relaxed": -9.4}, "range_in_decades": 1.1}, "250 °C": {"prefactor_THz": 4.0, "log10_of_the_rate_per_second": {"r²SCAN": -3.4, "HSE06": -3.3, "DD-PBE0": -3.3, "HISS": -3.8, "HSE06, relaxed": -3.0}, "range_in_decades": 0.8}, "400 °C": {"prefactor_THz": 4.1, "log10_of_the_rate_per_second": {"r²SCAN": 0.2, "HSE06": 0.3, "DD-PBE0": 0.2, "HISS": -0.1, "HSE06, relaxed": 0.5}, "range_in_decades": 0.6}}}], "barriers_of_the_other_hops_that_were_found,_in_r²SCAN_at_the_lower_cutoff_eV": [1.76, 1.78, 2.22, 2.58]}], "note_on_the_runs": "A run of rough relaxations has up to four, with the time of all and the steps of the longest.", "run_times": ["rough r²SCAN relaxations of a search, in our DFT code, 6 runs (178 atoms): 314 to 2,361 s each on 4 vCPUs (AMD EPYC, Intel Xeon).", "rough r²SCAN bands, with their saddles and descents, in our DFT code, 31 runs (178 atoms): 361 to 7,294 s each on 4 vCPUs (AMD EPYC, AMD EPYC 9755, Intel Xeon).", "r²SCAN saddle search and single point, in our DFT code, 2 runs (178 atoms): 345 to 403 s each on 8 vCPUs (AMD EPYC 9755).", "single points in HSE06, DD-PBE0, HISS, with the search for lower states, in our DFT code, 4 runs (178 atoms): 42 to 54 s each on one H100.", "HSE06 saddle search and single point, in our DFT code, 2 runs (178 atoms): 42 to 49 s each on one H100.", "r²SCAN relaxation and single point, in our DFT code, 2 runs (178 atoms): 331 to 666 s each on 8 vCPUs (AMD EPYC 9755, Intel Xeon).", "HSE06 relaxation and single point, in our DFT code, 2 runs (178 atoms): 24 to 26 s each on one H100.", "the whole cell's rough r²SCAN force constants, by finite differences, in our DFT code, 3 runs (178 atoms): 233 to 239 s each on one H100."]}